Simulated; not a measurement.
{"series": "The wires of MoSi2 (C11b) along [001]", "what_changes": "the diameter, and with it the cross-section's shape and any surplus element", "about": "These values are gathered from the members' own records, and the series may have further members that aren't given here. A pair of members is compared in the methods that have both. The methods disagree on it if two put it in opposite orders, each by more than any stated margin, and it's otherwise too close to tell if one is within that margin. Signs are counted likewise. A percentage is null where the mean size is within the margin. Agreement between methods doesn't show that they're right.", "quantities": [{"quantity": "the ballistic conductance per area along [001], in 1/(fΩ m²)", "methods_and_checks": [{"for": ["0.44 nm, of Mo3Si6", "1.28 nm, of Mo25Si50"], "about": "Plane-wave DFT in VASP, for perfect, free-standing cuts through the crystal, relaxed in r²SCAN in their shortest repeat, and scaled to each other method's lattice. Sizes are nominal. The ballistic conductance counts the open channels at 300 K, and isn't a resistivity. It hasn't been checked against measurements."}, {"for": ["0.63 nm, of Mo6Si12", "0.77 nm, of Mo9Si18", "1.02 nm, of Mo16Si32"], "about": "Plane-wave DFT in VASP, for perfect, free-standing cuts through the crystal, relaxed in r²SCAN in their shortest repeat, and scaled to each other method's lattice. PBEsol+SOC has spin–orbit coupling. Sizes are nominal. The ballistic conductance counts the open channels at 300 K, and isn't a resistivity. It hasn't been checked against measurements."}], "members": [{"member": "0.44 nm, of Mo3Si6", "note": "An atom moved by 1.1 Å from the ideal cut, so this has partly rebuilt itself, and may no longer have the named faces or the crystal's packing. It has moments in r²SCAN, unlike the bulk in these runs. r²SCAN tends to overestimate a metal's moments, so they may be too large or spurious. In r²SCAN two starts ended in different states of the spins, and this is the lowest that we found.", "r²SCAN": 0.757, "PBEsol": 0.877, "RPBE": 0.789}, {"member": "0.63 nm, of Mo6Si12", "note": "In r²SCAN two starts ended in different states of the spins. ", "r²SCAN": 1.2, "PBEsol": 1.15, "RPBE": 1.12, "PBEsol+SOC": 1.09}, {"member": "0.77 nm, of Mo9Si18", "r²SCAN": 0.998, "PBEsol": 1.02, "RPBE": 0.975, "PBEsol+SOC": 1.01}, {"member": "1.02 nm, of Mo16Si32", "r²SCAN": 0.479, "PBEsol": 0.503, "RPBE": 0.476, "PBEsol+SOC": 0.482}, {"member": "1.28 nm, of Mo25Si50", "note": "It has moments in r²SCAN, unlike the bulk in these runs. r²SCAN tends to overestimate a metal's moments, so they may be too large or spurious. The methods differ by over half on the largest moment, which is part of their spread. Its moments gain only 10 meV, on few k-points, and weren't checked on denser ones, which removed some such gains in other wires.", "r²SCAN": 0.289, "PBEsol": 0.396, "RPBE": 0.357}], "agreement": {"margin": 0.004, "all methods": {"on_each_member's_sign": {"agree": 5, "disagree": 0}, "on_each_pair's_order": {"agree": 10, "disagree": 0}}, "PBEsol against r²SCAN": {"on_each_member's_sign": {"agree": 5, "disagree": 0}, "on_each_pair's_order": {"agree": 10, "disagree": 0}, "mean_difference": 0.0446, "mean_absolute_difference_as_percent_of_the_mean_size": 8.7, "mean_absolute_difference_in_changes_between_members_as_percent_of_their_mean_size": 18.2}, "RPBE against r²SCAN": {"on_each_member's_sign": {"agree": 5, "disagree": 0}, "on_each_pair's_order": {"agree": 10, "disagree": 0}, "mean_difference": -0.0012, "mean_absolute_difference_as_percent_of_the_mean_size": 5.5, "mean_absolute_difference_in_changes_between_members_as_percent_of_their_mean_size": 15.0}, "PBEsol+SOC against r²SCAN": {"on_each_member's_sign": {"agree": 3, "disagree": 0}, "on_each_pair's_order": {"agree": 3, "disagree": 0}, "mean_difference": -0.0317, "mean_absolute_difference_as_percent_of_the_mean_size": 4.7, "mean_absolute_difference_in_changes_between_members_as_percent_of_their_mean_size": 16.9}}}, {"quantity": "the excess energy over the bulk and any surplus element, for the nominal surface, in J/m²", "methods_and_checks": [{"for": ["0.44 nm, of Mo3Si6", "1.28 nm, of Mo25Si50"], "about": "Plane-wave DFT in VASP, for perfect, free-standing cuts through the crystal, relaxed in r²SCAN in their shortest repeat, and scaled to each other method's lattice. Sizes are nominal. The ballistic conductance counts the open channels at 300 K, and isn't a resistivity. It hasn't been checked against measurements."}, {"for": ["0.63 nm, of Mo6Si12", "0.77 nm, of Mo9Si18", "1.02 nm, of Mo16Si32"], "about": "Plane-wave DFT in VASP, for perfect, free-standing cuts through the crystal, relaxed in r²SCAN in their shortest repeat, and scaled to each other method's lattice. PBEsol+SOC has spin–orbit coupling. Sizes are nominal. The ballistic conductance counts the open channels at 300 K, and isn't a resistivity. It hasn't been checked against measurements."}], "members": [{"member": "0.44 nm, of Mo3Si6", "note": "An atom moved by 1.1 Å from the ideal cut, so this has partly rebuilt itself, and may no longer have the named faces or the crystal's packing. It has moments in r²SCAN, unlike the bulk in these runs. r²SCAN tends to overestimate a metal's moments, so they may be too large or spurious. In r²SCAN two starts ended in different states of the spins, and this is the lowest that we found.", "r²SCAN": 2.26, "PBEsol": 2.47, "RPBE": 1.94}, {"member": "0.63 nm, of Mo6Si12", "note": "In r²SCAN two starts ended in different states of the spins. ", "r²SCAN": 2.33, "PBEsol": 2.52, "RPBE": 2.01}, {"member": "0.77 nm, of Mo9Si18", "r²SCAN": 2.31, "PBEsol": 2.49, "RPBE": 2.0}, {"member": "1.02 nm, of Mo16Si32", "r²SCAN": 2.36, "PBEsol": 2.55, "RPBE": 2.05}, {"member": "1.28 nm, of Mo25Si50", "note": "It has moments in r²SCAN, unlike the bulk in these runs. r²SCAN tends to overestimate a metal's moments, so they may be too large or spurious. The methods differ by over half on the largest moment, which is part of their spread. Its moments gain only 10 meV, on few k-points, and weren't checked on denser ones, which removed some such gains in other wires.", "r²SCAN": 2.4, "PBEsol": 2.58, "RPBE": 2.09}], "agreement": {"margin": 0.03, "all methods": {"on_each_member's_sign": {"agree": 5, "disagree": 0}, "on_each_pair's_order": {"agree": 6, "disagree": 0, "too_close_to_tell": 4}}, "PBEsol against r²SCAN": {"on_each_member's_sign": {"agree": 5, "disagree": 0}, "on_each_pair's_order": {"agree": 6, "disagree": 0, "too_close_to_tell": 4}, "mean_difference": 0.19, "mean_absolute_difference_as_percent_of_the_mean_size": 8.1, "mean_absolute_difference_in_changes_between_members_as_percent_of_their_mean_size": 21.2}, "RPBE against r²SCAN": {"on_each_member's_sign": {"agree": 5, "disagree": 0}, "on_each_pair's_order": {"agree": 8, "disagree": 0, "too_close_to_tell": 2}, "mean_difference": -0.314, "mean_absolute_difference_as_percent_of_the_mean_size": 13.5, "mean_absolute_difference_in_changes_between_members_as_percent_of_their_mean_size": 9.1}}}]}